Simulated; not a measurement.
{"series": "Adsorption of AlCl3 on bixbyite In₂O₃(111), beyond DFT", "what_changes": "how the surface is ended", "about": "These values are gathered from the members' own records, and the series may have further members that aren't given here. A pair of members is compared in the methods that have both. The methods disagree on it if two put it in opposite orders, each by more than any stated margin, and it's otherwise too close to tell if one is within that margin. Signs are counted likewise. A percentage is null where the mean size is within the margin. Agreement between methods doesn't show that they're right.", "quantities": [{"quantity": "adsorption energy, in eV", "methods_and_checks": ["Plane-wave PAW DFT, with one adsorbate in a periodic slab's cell. A learned potential proposed the poses, r²SCAN+rVV10 relaxed the best, and the other functionals took its lowest structure, which they relaxed again on metals and left as it was elsewhere, so another form may be lower in them. Each value is for the lowest structure found in which the adsorbate stays whole, counted from the clean slab and the free adsorbate, and is negative for binding. A member that reacted in every start, or in effect in its lowest structure, is missing. Reactions weren't searched for and no barrier was calculated, so a member with no remark on a lower product may be only metastable too. Members can also differ in their cell, as each one's coverage shows, and unlike surfaces in their slab's thickness and in how fully they're ended. The methods beyond DFT are single points on r²SCAN+rVV10's structures. The RPA takes the whole slab and PBEsol's orbitals, and rSE adds renormalised single excitations. A CCSD(T)-corrected value is RPA+rSE's on the slab, or failing that r²SCAN+rVV10's, plus CCSD(T)'s difference from it on a capped cluster."], "members": [{"member": "bare bixbyite In₂O₃(111)", "note": "0.6 per nm²; Al bonded to the surface's O at 1.76 Å; counted from the monomer, though its vapour can be largely dimers; in r²SCAN+rVV10 its class is unchecked against measurements; in RPA+rSE its class is unchecked against measurements", "RPA+rSE": -3.08, "RPA": -3.04, "r²SCAN+rVV10": -3.35, "rev-vdW-DF2": -2.88, "RPBE-D3": -2.74, "HSE06-D3": -3.51, "ωB97M-V": -3.45}, {"member": "fluorinated bixbyite In₂O₃(111), with 3.4 bridging F per nm²", "note": "0.6 per nm²; Al bonded to the surface's F at 1.71 Å, with 1 In–F bond of the slab opened; counted from the monomer, though its vapour can be largely dimers; in r²SCAN+rVV10 its class is unchecked against measurements; in RPA+rSE its class is unchecked against measurements", "RPA+rSE": -2.61, "RPA": -2.64, "r²SCAN+rVV10": -2.86, "rev-vdW-DF2": -2.4, "RPBE-D3": -2.15, "HSE06-D3": -2.98, "ωB97M-V": -2.83}, {"member": "hydroxylated bixbyite In₂O₃(111), with 3.4 bridging OH per nm²", "note": "0.6 per nm²; Al bonded to the surface's O at 1.76 Å, hydrogen-bonded; counted from the monomer, though its vapour can be largely dimers; the search also met a lower product of a reaction, at -3.80 eV in r²SCAN+rVV10; in r²SCAN+rVV10 its class is unchecked against measurements; in RPA+rSE its class is unchecked against measurements", "RPA+rSE": -3.06, "RPA": -2.93, "r²SCAN+rVV10": -3.27, "rev-vdW-DF2": -2.82, "RPBE-D3": -2.66, "HSE06-D3": -3.43, "ωB97M-V": -3.32}], "agreement": {"margin": 0.05, "all methods": {"on_each_member's_sign": {"agree": 3, "disagree": 0}, "on_each_pair's_order": {"agree": 2, "disagree": 0, "too_close_to_tell": 1}}, "RPA against RPA+rSE": {"on_each_member's_sign": {"agree": 3, "disagree": 0}, "on_each_pair's_order": {"agree": 2, "disagree": 0, "too_close_to_tell": 1}, "mean_difference": 0.0467, "mean_absolute_difference_as_percent_of_the_mean_size": 2.3, "mean_absolute_difference_in_changes_between_members_as_percent_of_their_mean_size": 34.0}, "r²SCAN+rVV10 against RPA+rSE": {"on_each_member's_sign": {"agree": 3, "disagree": 0}, "on_each_pair's_order": {"agree": 2, "disagree": 0, "too_close_to_tell": 1}, "mean_difference": -0.243, "mean_absolute_difference_as_percent_of_the_mean_size": 8.3, "mean_absolute_difference_in_changes_between_members_as_percent_of_their_mean_size": 12.8}, "rev-vdW-DF2 against RPA+rSE": {"on_each_member's_sign": {"agree": 3, "disagree": 0}, "on_each_pair's_order": {"agree": 2, "disagree": 0, "too_close_to_tell": 1}, "mean_difference": 0.217, "mean_absolute_difference_as_percent_of_the_mean_size": 7.4, "mean_absolute_difference_in_changes_between_members_as_percent_of_their_mean_size": 8.5}, "RPBE-D3 against RPA+rSE": {"on_each_member's_sign": {"agree": 3, "disagree": 0}, "on_each_pair's_order": {"agree": 2, "disagree": 0, "too_close_to_tell": 1}, "mean_difference": 0.4, "mean_absolute_difference_as_percent_of_the_mean_size": 13.7, "mean_absolute_difference_in_changes_between_members_as_percent_of_their_mean_size": 25.5}, "HSE06-D3 against RPA+rSE": {"on_each_member's_sign": {"agree": 3, "disagree": 0}, "on_each_pair's_order": {"agree": 2, "disagree": 0, "too_close_to_tell": 1}, "mean_difference": -0.39, "mean_absolute_difference_as_percent_of_the_mean_size": 13.4, "mean_absolute_difference_in_changes_between_members_as_percent_of_their_mean_size": 12.8}, "ωB97M-V against RPA+rSE": {"on_each_member's_sign": {"agree": 3, "disagree": 0}, "on_each_pair's_order": {"agree": 2, "disagree": 0, "too_close_to_tell": 1}, "mean_difference": -0.283, "mean_absolute_difference_as_percent_of_the_mean_size": 9.7, "mean_absolute_difference_in_changes_between_members_as_percent_of_their_mean_size": 31.9}}}]}